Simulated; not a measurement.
{"formula": "Y7Pd2Zn", "space_group": "P4/mbm", "property": "magnetic ground state among collinear orders", "method": {"name": "r²SCAN", "program": "dft", "known_error": "On metals with no moment on V to Ni or in an f shell in our tests, it told rightly whether a magnet has a net moment or is an antiferromagnet in 4 of 7, gave moments to 7 of 18 that have no magnetic order, and made weak magnets' moments several times too large. Its competing phases and elements may have used any of our builds. Put on one zero, their energies agreed within 0.13 meV per atom in nine of ten, but about one magnetic run in fifty ended in another state."}, "notes": ["The moments are spins alone, and a site's is that within a sphere whose radius is about 0.4 of its atom's shortest bond.", "A label such as Y2 counts that element's sites, in the structure's order.", "The polarisation is averaged over about 0.1 eV."], "caution": "Some of these results are doubtful; see the notes after them.", "structure": {"cell": {"a": 12.046, "c": 3.709}, "sites": [["Y", "2c", 0, 0.5, 0.5], ["Y", "4g", 0.185, 0.685, 0], ["Y", "8j", 0.0554, 0.1992, 0.5], ["Pd", "4g", 0.3694, 0.8694, 0], ["Zn", "2a", 0, 0, 0]], "relaxed_in": "r²SCAN", "starting_structure": "a guess, made by putting other elements into another crystal's structure, and relaxing or resizing it with learned potentials"}, "values": {"magnetic_order": "ferromagnetic", "kind_of_order_is_decided_in_this_method": false, "net_moment_μB_per_formula_unit": 1.28, "magnetisation_T": 0.056, "site_moments_μB": {"Y2": 0.08, "Y3": 0.07}, "spin_polarisation_at_fermi_level_percent": 12, "list_of_orders": [{"order": "parallel spins", "energy_meV_per_magnetic_atom": 0}, {"order": "no moments", "energy_meV_per_magnetic_atom": 1.9}]}, "ground_state": {"method": "r²SCAN", "program": "dft", "energy_above_hull_meV_per_atom": 6}, "notes_on_the_results": {"notes": ["By their coarse meshes of k-points, the list's energies can be several meV off.", "The magnetic order is undecided, since the lowest states are too close to rank with confidence. One of them has no moments, and the values are for another. DFT often gives a metal weak moments that the real one lacks, so this one's may not be real.", "No state is clearly lower than this one, of those found from 11 collinear starts. The list's distances and energies, per magnetic atom, are from rougher runs with fewer k-points, on the structure relaxed from parallel spins. With the two compared states relaxed and with the full k-points, the best other state lies 1.6 meV per magnetic atom higher. One rougher run, whose opposed spins are slight within the atomic spheres, ended 0.4 meV per magnetic atom above parallel spins, and isn't counted among the other states. The atoms that count as magnetic here are 6/7 of the Y."]}}